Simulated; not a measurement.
{"subject": "a clean grain boundary", "material": "IrAl (CsCl type)", "boundary": "Σ37 (610)[001] symmetric tilt boundary", "method": "Plane-wave PAW DFT in our DFT code, at 0 K, without vibrations or spin–orbit coupling. The cell is a periodic bicrystal of 120 atoms, with two equivalent boundaries about 15 Å apart. r²SCAN relaxed its atoms (to 0.01 eV/Å, from a shaken start in place of the program's test for saddles) and its third vector, with the other two held at r²SCAN's bulk lattice. The boundary's energy is the bicrystal's excess over the perfect crystal, on the same k-points in the plane. The work of separation is the energy to part one boundary into two faces in 2 times its repeat, so it has no plastic work and no larger reconstruction. The faces are as the cut leaves them, and may keep part of the boundary. They may also be rough, or rebuild within that repeat as they relax. r²SCAN relaxed the faces on a coarser mesh, and their energy is on one as fine as the bicrystal's. The values in PBEsol and RPBE are single points on r²SCAN's structures, scaled evenly to each method's own bulk volume. The bicrystal's mesh has 64 k-points, a Gaussian smearing of 0.15 eV is extrapolated to none, and the smooth cutoff's middle is 570 eV in r²SCAN, 450 eV in PBEsol and 450 eV in RPBE. The search for lower electronic states was on for these energies.", "search": "Potentials only proposed the structures. 347 trials, many with annealing, varied the grains' slide and the boundary's number of atoms, in repeats of up to 2 coincidence cells, at the crystal's own composition. Most ran on the learned potential NEP89, and the learned potential PET-MAD ranked the best. The first two searches, which were independent, ended on the same energy. r²SCAN relaxed 5 candidates, and this is the lowest that ended soundly, or the simplest within 0.003 J/m² plus 0.7% of it. The cut is the weaker in r²SCAN of the two weakest that the potential found in 715 trials, in the boundary's own repeat and a larger one. It tried flat and wavy cuts, and others from annealing which side each atom goes to, on a fitted count of broken bonds.", "lab_check": "Our energies of conducting compounds' boundaries have no lab check, as we found no usable measurement.", "our_tests": "These are of samples from all our crystals. Of 62 boundaries searched again, about three times as long and from other seeds, 4 fell by 3 to 5% in energy and no other by over 1%. In 30, grains 1.7 times as thick changed the energy by 1.3% on average (at most 6.5%), and the excess volume by 0.03 Å (10% of its mean). Relaxing 13 again, with no symmetry and the program's own tolerances and test for saddles, left 12 within 0.5%, while one grain of the other transformed. On six, VASP's r²SCAN was within 3% of our DFT code's in the work of separation, and in the energy within 4%, or 0.003 J/m² for a twin of 0.02.", "doubts": ["Its work of separation is an upper bound, as a larger repeat or a further search may find a weaker cut."], "geometry": {"relation": "The upper grain is the lower one turned by 180° about the boundary's normal.", "disorientation_deg": 18.9, "lower_grain's_directions": {"x": "[001]", "y": "[1-60]"}, "r²SCAN_lattice_constants_A": [2.994, 2.994, 2.994], "in_series": ["symmetric tilt about [001], at 18.9° (the tilt angle, which is 0° on (100))"]}, "boundary_energy_J_m2": {"r²SCAN": 1.284, "PBEsol": 1.242, "RPBE": 1.094}, "work_of_separation_J_m2": {"r²SCAN": 3.79, "PBEsol": 4.01, "RPBE": 3.18}, "agreement": "The methods agree on the sign of the boundary's energy, and span 15% of r²SCAN's value. The methods agree on the sign of the work of separation, and span 22% of r²SCAN's value.", "r²SCAN_plain_faces": {"about": "r²SCAN relaxed the perfect crystal's slab, 14 Å thick or more and in its smallest repeat, at the flat cut on this plane that the potential found weakest. Where the grains' planes differ, it's the mean of their two slabs. They weren't rebuilt, and here lie well above the faces that the boundary's own cut leaves. The work to those faces is the work of that cleaving less the boundary's energy.", "work_of_cleaving_the_perfect_crystal_J_m2": 5.84, "work_of_separation_to_those_faces_J_m2": 4.55}, "r²SCAN_form": {"about": "A bond joins unlike atoms within 3.24 Å, so any between like atoms go uncounted. An atom is disturbed if its nearest shells, of twelve or more atoms, lie, as a root mean square, over a tenth of the shortest bond from their places in either grain. A hole's radius is the distance from its middle to the nearest nucleus. Counts are for one boundary.", "excess_volume_A3_per_A2": 0.43, "repeat_in_coincidence_cells": 1, "repeat's_area_A2": 54.5, "the_boundary's_plane_is": "a mirror", "disturbed_atoms_per_nm2": 31.2, "net_bonds_missing_per_nm2": 7.3, "bonds_cut_in_separation_per_nm2": 36.7, "shortest_distances_A": {"bicrystal": {"Al–Al": 2.61, "Al–Ir": 2.46, "Ir–Ir": 2.61}, "bulk": {"Al–Al": 2.99, "Al–Ir": 2.59, "Ir–Ir": 2.99}}, "roomiest_hole's_radius_A": {"bicrystal": 2.3, "bulk": 1.67}}, "r²SCAN_sites": {"about": "The 12 most disturbed of the boundary's unlike sites, and then the bulk's.", "columns": ["element", "height_over_the_boundary_A", "in_each_repeat", "bonds", "shortest_bond_A", "mean_bond_A", "voronoi_volume_A3", "bader_charge_e"], "rows": [["Al", 0.0, 1, 8, 2.79, 2.85, 17.5, 1.94], ["Ir", 0.0, 1, 8, 2.72, 2.72, 15.8, -1.96], ["Ir", 1.3, 2, 6, 2.46, 2.49, 13.6, -2.14], ["Al", 1.31, 2, 6, 2.51, 2.54, 14.4, 2.19], ["Ir", 0.0, 1, 8, 2.59, 2.59, 13.5, -2.81], ["Al", 0.0, 1, 8, 2.52, 2.54, 12.8, 2.32], ["Ir", 2.22, 2, 8, 2.51, 2.66, 14.6, -2.43], ["Al", 2.07, 2, 8, 2.48, 2.66, 14.3, 2.23], ["Al", 0.0, 1, 8, 2.62, 2.63, 14.1, 2.29], ["Al", 1.53, 2, 8, 2.59, 2.68, 14.3, 2.24], ["Ir", 1.63, 2, 8, 2.62, 2.68, 14.6, -2.18], ["Ir", 1.49, 2, 8, 2.53, 2.6, 13.5, -2.26], ["Ir", "bulk", null, 8, 2.59, 2.59, 13.4, -2.33], ["Al", "bulk", null, 8, 2.59, 2.59, 13.4, 2.33]]}, "r²SCAN_other_forms": [{"repeat_in_coincidence_cells": 2, "boundary_energy_J_m2": 1.308, "excess_volume_A3_per_A2": 0.48}, {"repeat_in_coincidence_cells": 2, "boundary_energy_J_m2": 1.428, "excess_volume_A3_per_A2": 0.45}], "r²SCAN_structure": {"about": "The relaxed bicrystal, in Cartesian Å. One boundary lies at z = 15.20, and the other at about 0.", "cell": [[2.994, 0.0, 0.0], [0.0, 18.209, 0.0], [0.0, 0.0, 30.392]], "atoms": ["Al 0.00 13.94 0.00", "Al 0.00 17.04 0.00", "Al 0.00 1.89 0.00", "Ir 1.50 6.23 0.00", "Ir 1.50 9.36 0.00", "Ir 1.50 3.44 1.30", "Al 0.00 11.02 1.31", "Ir 1.50 0.43 1.49", "Al 0.00 7.91 1.53", "Ir 1.50 15.63 1.63", "Al 0.00 5.27 2.07", "Ir 1.50 12.81 2.22", "Al 0.00 2.20 2.82", "Ir 1.50 9.76 2.91", "Al 0.00 17.33 3.05", "Al 0.00 14.51 3.46", "Ir 1.50 6.88 3.46", "Al 0.00 11.58 4.02", "Ir 1.50 3.97 4.06", "Ir 1.50 0.92 4.43", "Al 0.00 8.58 4.66", "Ir 1.50 16.20 4.82", "Al 0.00 5.66 5.20", "Ir 1.50 13.29 5.27", "Al 0.00 2.71 5.67", "Ir 1.50 10.33 5.81", "Al 0.00 17.93 6.11", "Ir 1.50 7.38 6.45", "Al 0.00 15.00 6.54", "Ir 1.50 4.44 6.96", "Al 0.00 12.06 7.01", "Ir 1.50 1.48 7.37", "Al 0.00 9.10 7.60", "Ir 1.50 16.73 7.82", "Al 0.00 6.15 8.19", "Ir 1.50 13.77 8.23", "Al 0.00 3.21 8.66", "Ir 1.50 10.83 8.75", "Al 0.00 0.28 9.09", "Ir 1.50 7.88 9.38", "Al 0.00 15.50 9.53", "Ir 1.50 4.92 9.92", "Al 0.00 12.55 10.00", "Ir 1.50 2.01 10.38", "Al 0.00 9.63 10.54", "Ir 1.50 17.29 10.77", "Ir 1.50 14.24 11.14", "Al 0.00 6.63 11.17", "Ir 1.50 11.33 11.73", "Al 0.00 3.70 11.73", "Al 0.00 0.88 12.14", "Ir 1.50 8.45 12.29", "Al 0.00 16.01 12.38", "Ir 1.50 5.40 12.97", "Al 0.00 12.94 13.13", "Ir 1.50 2.57 13.57", "Al 0.00 10.30 13.67", "Ir 1.50 17.78 13.71", "Al 0.00 7.19 13.89", "Ir 1.50 14.77 13.89", "Al 0.00 4.27 15.20", "Al 0.00 1.17 15.20", "Al 0.00 16.32 15.20", "Ir 1.50 11.98 15.20", "Ir 1.50 8.85 15.20", "Ir 1.50 14.77 16.50", "Al 0.00 7.19 16.50", "Ir 1.50 17.78 16.68", "Al 0.00 10.30 16.72", "Ir 1.50 2.57 16.82", "Al 0.00 12.94 17.27", "Ir 1.50 5.40 17.42", "Al 0.00 16.01 18.01", "Ir 1.50 8.45 18.10", "Al 0.00 0.88 18.25", "Al 0.00 3.70 18.66", "Ir 1.50 11.33 18.66", "Al 0.00 6.63 19.22", "Ir 1.50 14.24 19.25", "Ir 1.50 17.29 19.62", "Al 0.00 9.63 19.85", "Ir 1.50 2.01 20.02", "Al 0.00 12.55 20.39", "Ir 1.50 4.92 20.47", "Al 0.00 15.50 20.86", "Ir 1.50 7.88 21.01", "Al 0.00 0.28 21.30", "Ir 1.50 10.83 21.64", "Al 0.00 3.21 21.73", "Ir 1.50 13.77 22.16", "Al 0.00 6.15 22.21", "Ir 1.50 16.73 22.57", "Al 0.00 9.10 22.79", "Ir 1.50 1.48 23.02", "Al 0.00 12.06 23.38", "Ir 1.50 4.44 23.43", "Al 0.00 15.00 23.85", "Ir 1.50 7.38 23.94", "Al 0.00 17.93 24.29", "Ir 1.50 10.33 24.58", "Al 0.00 2.71 24.73", "Ir 1.50 13.29 25.12", "Al 0.00 5.66 25.20", "Ir 1.50 16.20 25.57", "Al 0.00 8.58 25.74", "Ir 1.50 0.92 25.97", "Ir 1.50 3.97 26.33", "Al 0.00 11.58 26.37", "Ir 1.50 6.88 26.93", "Al 0.00 14.51 26.93", "Al 0.00 17.33 27.34", "Ir 1.50 9.76 27.49", "Al 0.00 2.20 27.57", "Ir 1.50 12.81 28.17", "Al 0.00 5.27 28.32", "Ir 1.50 15.63 28.76", "Al 0.00 7.91 28.87", "Ir 1.50 0.43 28.91", "Al 0.00 11.02 29.09", "Ir 1.50 3.44 29.09"]}, "run_times": ["search for the boundary's low forms, on the learned potential NEP89 (in LAMMPS) and the learned potential PET-MAD, 2 runs: 484 to 522 s each on 16 vCPUs (AMD EPYC).", "r²SCAN relaxation of the bulk, in our DFT code (2 atoms): 16 s on 16 vCPUs (AMD EPYC).", "r²SCAN relaxation of one form of the boundary, with single points of it and of the perfect crystal, in our DFT code, 3 runs (120 to 128 atoms): 555 to 723 s each on 16 vCPUs (AMD EPYC, Intel Xeon).", "r²SCAN relaxation of one form of the boundary, with single points of it and of the perfect crystal, in our DFT code, 2 runs (236 to 244 atoms): 1,309 to 1,454 s each on 32 vCPUs (AMD EPYC, Intel Xeon).", "r²SCAN single points of the bicrystal and the perfect crystal, in our DFT code, 3 runs (120 to 244 atoms): 837 to 4,850 s each on 32 vCPUs (AMD EPYC).", "search for the weakest cut, on the learned potential PET-MAD, 2 runs (120 to 240 atoms): 71 to 98 s each on 16 vCPUs (Intel Xeon).", "r²SCAN relaxation and single point of the cleaved cell, in our DFT code, 2 runs (120 atoms): 1,715 to 1,907 s each on 32 vCPUs (AMD EPYC, Intel Xeon).", "search for the weakest cut, by annealing on broken bonds and then on the learned potential PET-MAD, 2 runs (120 to 240 atoms): 250 to 280 s each on 16 vCPUs (AMD EPYC).", "r²SCAN relaxation and single point of the cleaved cell, in our DFT code, 3 runs (58 to 240 atoms): 115 to 129 s each on one H100.", "PBEsol relaxation of the bulk, in our DFT code (2 atoms): 14 s on 16 vCPUs (AMD EPYC).", "PBEsol single points of the bicrystal and the perfect crystal, in our DFT code (120 atoms): 439 s on 16 vCPUs (AMD EPYC).", "PBEsol single point of the cleaved cell, in our DFT code (240 atoms): 42 s on one H100.", "RPBE relaxation of the bulk, in our DFT code (2 atoms): 12 s on 16 vCPUs (AMD EPYC).", "RPBE single points of the bicrystal and the perfect crystal, in our DFT code (120 atoms): 401 s on 16 vCPUs (AMD EPYC).", "RPBE single point of the cleaved cell, in our DFT code (240 atoms): 41 s on one H100.", "search for the perfect crystal's weakest flat cut, on the learned potential PET-MAD (58 atoms): 40 s on 8 vCPUs (AMD EPYC)."]}